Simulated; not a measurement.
{"formula": "Be2(BO3)I", "space_group": "R-3c", "property": "Bader charges", "method": {"name": "r²SCAN, with Bader's analysis of the density", "program": "our DFT code", "known_error": "In our tests on over 100 crystals, our DFT code's and VASP's mean charges of an element differed by 0.01 e in the median, and by about 0.3 e at most, in perchlorates, where our DFT code's match a calculation with all the electrons."}, "notes": ["A Bader charge is not an oxidation state: in a salt it's usually smaller, and in an alloy it also counts how the atoms share the space.", "Our own script averages the atoms' charges, and gives any maximum of the density on a bond between two like atoms of a non-metal or metalloid to those atoms.", "The values leave out spin–orbit coupling.", "The remaining notes are on the crystal's structure and ground state.", "The gap in r²SCAN is typically 20 to 30% too narrow, by our tests.", "With spin–orbit coupling a gap in r²SCAN is usually too narrow, so it needn't be nearer the real one than the gap without."], "structure": {"cell": {"a": 4.448, "c": 35.787}, "sites": [["Be", "12c", 0, 0, 0.0713], ["B", "6a", 0, 0, 0.25], ["O", "18e", 0.3086, 0, 0.25], ["I", "6b", 0, 0, 0]], "relaxed_in": "r²SCAN", "starting_structure": "a guess, made by putting other elements into another crystal's structure, and relaxing or resizing it with learned potentials"}, "values": {"mean_charges_e": {"Be": 1.75, "B": 2.44, "O": -1.72, "I": -0.79}, "mean_basin_volumes_Å3": {"Be": 1.6, "B": 1.6, "O": 15.4, "I": 51.2}}, "ground_state": {"method": "r²SCAN", "program": "our DFT code", "energy_above_hull_meV_per_atom": 0, "magnetic_order": "none"}, "run_times": {"this_property": ["Our DFT code, r²SCAN single point with Bader charges (14 atoms, 242 k-points): 40 s on 4 vCPUs (Intel Xeon)."]}}